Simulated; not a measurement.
{"series": "Adsorption of the disubstituted silanes, SiH2X2, on hydroxylated monoclinic ZrO₂(-111), with 4.5 bridging OH per nm²", "what_changes": "the group X", "about": "These values are gathered from the members' own records, and the series may have further members that aren't given here. A pair of members is compared in the methods that have both. The methods disagree on it if two put it in opposite orders, each by more than any stated margin, and it's otherwise too close to tell if one is within that margin. Signs are counted likewise. A percentage is null where the mean size is within the margin. Agreement between methods doesn't show that they're right.", "quantities": [{"quantity": "adsorption energy, in eV", "methods_and_checks": ["Plane-wave PAW DFT, with one adsorbate in a periodic slab's cell. A learned potential proposed the poses, r²SCAN+rVV10 relaxed the best, and the other functionals took its lowest structure, which they relaxed again on metals and left as it was elsewhere, so another form may be lower in them. Each value is for the lowest structure found in which the adsorbate stays whole, counted from the clean slab and the free adsorbate, and is negative for binding. A member that reacted in every start, or in effect in its lowest structure, is missing. Reactions weren't searched for and no barrier was calculated, so a member with no remark on a lower product may be only metastable too. Members can also differ in their cell, as each one's coverage shows, and unlike surfaces in their slab's thickness and in how fully they're ended."], "members": [{"member": "SiH2Cl2", "note": "0.8 per nm²; Si bonded to the surface's O at 1.79 Å, hydrogen-bonded, with 1 Zr–O bond of the slab opened; the search also met a lower product of a reaction, at -1.94 eV in r²SCAN+rVV10; its class is unchecked against measurements", "r²SCAN+rVV10": -1.85, "rev-vdW-DF2": -1.5, "RPBE-D3": -1.36, "HSE06-D3": -2.18, "ωB97M-V": -1.9}, {"member": "SiH2I2", "note": "0.8 per nm²; Si bonded to the surface's O at 1.78 Å, hydrogen-bonded, with 1 Zr–O bond of the slab opened; the search also met a lower product of a reaction, at -2.64 eV in r²SCAN+rVV10; its class is unchecked against measurements", "r²SCAN+rVV10": -2.02, "rev-vdW-DF2": -1.64, "RPBE-D3": -1.57, "HSE06-D3": -2.51, "ωB97M-V": -2.08}, {"member": "SiH2(NMe2)2", "note": "0.8 per nm²; H bonded to the surface's Zr at 1.98 Å, with 1 Zr–O bond of the slab opened; its class is unchecked against measurements", "r²SCAN+rVV10": -1.84, "rev-vdW-DF2": -1.42, "RPBE-D3": -1.47, "HSE06-D3": -2.2, "ωB97M-V": -1.93}, {"member": "SiH2(NEt2)2", "note": "0.8 per nm²; Si bonded to the surface's O at 1.71 Å, hydrogen-bonded, with 1 Zr–O bond of the slab opened; its class is unchecked against measurements", "r²SCAN+rVV10": -1.81, "rev-vdW-DF2": -1.42, "RPBE-D3": -1.49, "HSE06-D3": -2.27, "ωB97M-V": -1.94}, {"member": "SiH2(NHtBu)2", "note": "0.8 per nm²; Si bonded to the surface's O at 1.71 Å, hydrogen-bonded, with 1 Zr–O bond of the slab opened; its class is unchecked against measurements", "r²SCAN+rVV10": -1.86, "rev-vdW-DF2": -1.46, "RPBE-D3": -1.51, "HSE06-D3": -2.32, "ωB97M-V": -1.99}], "agreement": {"margin": 0.05, "all methods": {"on_each_member's_sign": {"agree": 5, "disagree": 0}, "on_each_pair's_order": {"agree": 4, "disagree": 2, "too_close_to_tell": 4}}, "rev-vdW-DF2 against r²SCAN+rVV10": {"on_each_member's_sign": {"agree": 5, "disagree": 0}, "on_each_pair's_order": {"agree": 4, "disagree": 0, "too_close_to_tell": 6}, "mean_difference": 0.388, "mean_absolute_difference_as_percent_of_the_mean_size": 20.7, "mean_absolute_difference_in_changes_between_members_as_percent_of_their_mean_size": 36.4}, "RPBE-D3 against r²SCAN+rVV10": {"on_each_member's_sign": {"agree": 5, "disagree": 0}, "on_each_pair's_order": {"agree": 4, "disagree": 0, "too_close_to_tell": 6}, "mean_difference": 0.396, "mean_absolute_difference_as_percent_of_the_mean_size": 21.1, "mean_absolute_difference_in_changes_between_members_as_percent_of_their_mean_size": 100.0}, "HSE06-D3 against r²SCAN+rVV10": {"on_each_member's_sign": {"agree": 5, "disagree": 0}, "on_each_pair's_order": {"agree": 4, "disagree": 0, "too_close_to_tell": 6}, "mean_difference": -0.42, "mean_absolute_difference_as_percent_of_the_mean_size": 22.4, "mean_absolute_difference_in_changes_between_members_as_percent_of_their_mean_size": 95.5}, "ωB97M-V against r²SCAN+rVV10": {"on_each_member's_sign": {"agree": 5, "disagree": 0}, "on_each_pair's_order": {"agree": 4, "disagree": 0, "too_close_to_tell": 6}, "mean_difference": -0.092, "mean_absolute_difference_as_percent_of_the_mean_size": 4.9, "mean_absolute_difference_in_changes_between_members_as_percent_of_their_mean_size": 52.3}}}]}